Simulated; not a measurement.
{"formula": "Ca3B2S6", "space_group": "C2/c", "property": "Bader charges", "method": {"name": "r²SCAN, with Bader's analysis of the density", "program": "our DFT code", "known_error": "In our tests on over 100 crystals, our DFT code's and VASP's mean charges of an element differed by 0.01 e in the median, and by about 0.3 e at most, in perchlorates, where our DFT code's match a calculation with all the electrons."}, "notes": ["A Bader charge is not an oxidation state: in a salt it's usually smaller, and in an alloy it also counts how the atoms share the space.", "Our own script averages the atoms' charges, and gives any maximum of the density on a bond between two like atoms of a non-metal or metalloid to those atoms.", "The remaining notes are on the crystal's structure and ground state.", "The gap in r²SCAN is typically 20 to 30% too narrow, by our tests."], "values": {"mean_charges_e": {"Ca": 1.55, "B": 1.75, "S": -1.36}, "mean_basin_volumes_Å3": {"Ca": 13.6, "B": 4.2, "S": 29.8}}, "structure": {"cell": {"a": 9.696, "b": 6.46, "c": 14.965, "beta": 103.73}, "sites": [["Ca", "4e", 0, 0.0265, 0.25], ["Ca", "8f", 0.1627, 0.479, 0.5869], ["B", "8f", 0.1392, 0.3862, 0.8655], ["S", "8f", 0.0703, 0.1878, 0.9305], ["S", "8f", 0.1102, 0.346, 0.3941], ["S", "8f", 0.226, 0.2904, 0.7793]], "relaxed_in": "r²SCAN", "starting_structure": "a guess, made by putting other elements into another crystal's structure, and relaxing or resizing it with learned potentials"}, "ground_state": {"method": "r²SCAN", "program": "our DFT code", "energy_above_hull_meV_per_atom": 35, "magnetic_order": "none"}, "run_times": {"this_property": ["Our DFT code, r²SCAN single point with Bader charges (22 atoms, 100 k-points): 17 s on 16 vCPUs (AMD EPYC)."]}}